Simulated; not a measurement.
{"property": "nucleation of a metal on a surface: a small cluster, flat against heaped", "metal": "Re", "atoms": 5, "substrate": "monolayer 1T-HfS₂", "series": ["Re clusters on monolayer 1T-HfS₂, by the number of atoms", "Clusters of 5 atoms on monolayer 1T-HfS₂, by the metal", "Clusters of 5 Re atoms, by the substrate"], "slab": "It's one free-standing layer. Its cell has 48 atoms.", "method": "Plane-wave PAW DFT, with a dipole correction, a 2×2 k-mesh and 0.03 eV of Gaussian smearing, from which the energies are extrapolated to none. r²SCAN+rVV10 (cutoff 450 eV) chose the structures. PBEsol (420 eV) and rev-vdW-DF2 (420 eV) relaxed those again wherever they give a value, with no wider search. Each of these has its own lattice constant. In the DFT code each final energy had a search for lower electronic states with collinear spins, which doesn't try every magnetic order. There is no spin–orbit, zero-point or thermal term, and no vibrations were calculated. The free atom is in each method's lowest state, which needn't be the real atom's.", "search": "The learned potentials PET-MAD-S v1.6.0 and PET-OMat-S v1.0.0 (with D3) and a third one relaxed 510 random, grown and altered starts, and any that split or came within 4.3 Å of its periodic image was dropped. r²SCAN+rVV10 at 450 eV on a 1×1 k-mesh shifted off Γ began to relax 25 of their low structures, and went on with 9, of which 4 had the full settings. A potential also chose some of the relaxations' steps, but every structure here ends on DFT's own forces (at most 0.06 eV/Å, or 0.08 in the other relaxed methods).", "definitions": "A cluster is heaped if an atom sits on top of others, or stands over 1.2 Å above one and clearly further from the slab, so an upright one counts. Any other is called flat, and can be tilted, puckered or even three-dimensional. Either may be a saddle. One under which a bond of the slab has parted counts apart, as reacted. Reactions, alloying and defects weren't searched for. But for their difference, the energies are of the lower of flat and heaped, and a positive binding is a gain.", "known_errors": "This method missed our own marks against measurements. In r²SCAN+rVV10, dimers' binding on metals had a median error of 47% (0.09 eV; always guessing the measured median gives 34%), too strong in 6 of 14, with the right sign in 10 of 11 changes over 0.1 eV. Lone atoms' binding, nearly all on metals, had a median error of 26% (0.53 eV; always guessing the measured median gives 15%), too strong in 21 of 26, with the right sign in 48 of 62 changes over 0.1 eV. Whether the flat cluster of six is the lower gave the observed wetting in 50 of 59 pairs, and wrongly said 'wets' in 9 and 'does not wet' in 0, while guessing that metals alone are wetted gets 50. No nitride, silica or passivated face was among these. A search of twice the effort from another seed, on 25 random pairs of this sort, ended over 0.1 eV lower for 8 of 129 structures and as much higher for 1 (by at most 1.2 eV, or 11% of that one's binding against free atoms). It found 6 forms that the first hadn't, and missed 3. With a denser mesh (and a metal one layer thicker) or a wider sheet, the binding per atom of 12 clusters of four against free atoms moved by at most 0.09 eV (2%). Heaped less flat moved by at most 0.11 eV (10% of its mean size), but for one case whose new search missed the lowest heap, by 2.0 eV.", "doubts": ["Some of these results are doubtful; see the notes after them."], "note": "Its flat form's atoms differ in height by 1.1 Å, so that form isn't a level layer.", "energies_eV": {"binding per atom, against lone adatoms": {"r²SCAN+rVV10": 0.89, "PBEsol": 0.66, "rev-vdW-DF2": 0.79}, "binding of the last atom, against a lone adatom": {"r²SCAN+rVV10": 1.53, "PBEsol": 0.82, "rev-vdW-DF2": 1.17}, "energy per atom over the bulk metal": {"r²SCAN+rVV10": 3.22, "PBEsol": 2.96, "rev-vdW-DF2": 3.01}, "binding per atom, against free atoms": {"r²SCAN+rVV10": 4.74, "PBEsol": 5.82, "rev-vdW-DF2": 5.07}}, "agreement_on_the_sign": {"binding per atom, against lone adatoms": "all 3 methods agree"}, "reacted_over_the_lowest_intact_in_r²SCAN+rVV10_eV": -3.01, "structures_in_r²SCAN+rVV10": {"surface_cell_ang": [[14.53, 0.0], [7.27, 12.59]], "flat": {"shape": "three-dimensional", "raised_atoms": 0, "distances_between_neighbours_ang": [2.28, 2.37, 2.42, 2.44], "each_atom's_nearest_in_the_slab_ang": ["S 2.20, S 2.30, S 2.40", "S 2.18, S 2.37", "S 2.79, S 2.90, Hf 2.94, S 3.19", "S 2.32, S 2.34, S 2.37", "S 2.37, S 2.67"], "heights_over_the_clean_slab's_highest_atom_but_H_ang": [0.81, 1.08, 1.86, 0.84, 1.09], "largest_move_of_a_slab_atom_but_H_ang": 0.69, "bader_charge_e": 1.08, "atoms'_Hirshfeld_moments_muB": [-0.1, 0.0, 0.7, 0.9, 0.6], "moment_of_the_cell_muB": 3.0, "highest_filled_and_lowest_empty_level_on_the_mesh_from_the_vacuum_eV": [-4.75, -4.52], "binding_within_the_cluster_lifted_off_and_frozen_eV": 12.51, "binding_of_that_frozen_cluster_to_the_slab_eV": 10.33, "distance_to_its_periodic_image_ang": 9.7, "atoms_from_its_middle_ang": ["Re -2.05 -0.29 -0.33", "Re 0.58 -2.63 -0.06", "Re -0.17 0.69 0.73", "Re -0.07 2.88 -0.29", "Re 1.71 -0.65 -0.05"], "nearest_slab_atoms_ang": ["S -0.66 -1.55 -1.49", "S -2.15 1.97 -0.77", "S 2.00 1.90 -0.76", "S 1.65 -4.53 -0.97", "S -0.14 5.14 -1.00", "S 3.76 -1.31 -1.04", "S -3.86 -1.53 -1.30", "Hf 1.72 -2.26 -2.51", "Hf -0.07 0.81 -2.21", "Hf 1.63 3.85 -2.46", "Hf -3.76 0.76 -2.51", "Hf -1.93 3.90 -2.47", "Hf 3.49 0.80 -2.49"]}, "heaped": {"shape": "three-dimensional", "raised_atoms": 1, "distances_between_neighbours_ang": [2.38, 2.43, 2.48, 2.5, 2.52, 2.52, 2.53], "each_atom's_nearest_in_the_slab_ang": ["S 2.37, S 2.43", "S 2.85", "S 2.22, S 2.39, S 2.46", "S 2.42, S 2.47, Hf 2.71", "S 2.25, S 2.42, S 2.47"], "heights_over_the_clean_slab's_highest_atom_but_H_ang": [1.3, 2.51, 0.88, 1.5, 1.08], "largest_move_of_a_slab_atom_but_H_ang": 0.48, "bader_charge_e": 1.24, "atoms'_Hirshfeld_moments_muB": [0.7, 1.0, -0.4, 0.3, 1.0], "moment_of_the_cell_muB": 3.0, "highest_filled_and_lowest_empty_level_on_the_mesh_from_the_vacuum_eV": [-4.89, -4.67], "binding_within_the_cluster_lifted_off_and_frozen_eV": 14.42, "binding_of_that_frozen_cluster_to_the_slab_eV": 9.27, "distance_to_its_periodic_image_ang": 10.5, "atoms_from_its_middle_ang": ["Re 1.68 0.50 -0.15", "Re -0.23 -0.37 1.06", "Re -2.12 -0.01 -0.58", "Re -0.49 1.78 0.05", "Re 1.15 -1.90 -0.38"], "nearest_slab_atoms_ang": ["S -0.63 -1.29 -1.61", "S 1.47 2.62 -1.20", "S -4.17 -0.93 -1.37", "S -2.47 2.34 -1.22", "S 3.21 -1.01 -1.29", "S 1.29 -4.09 -1.51", "Hf -0.41 1.13 -2.58", "Hf 1.26 -1.98 -3.17", "Hf 3.06 1.22 -2.75", "Hf -2.43 -1.95 -3.11", "Hf -4.08 1.19 -2.92"]}, "reacted": {"shape": "three-dimensional", "distances_between_neighbours_ang": [2.47, 2.5, 2.65, 2.67, 2.79, 2.85, 2.9], "each_atom's_nearest_in_the_slab_ang": ["S 2.37, S 2.38, S 2.44, Hf 2.69", "S 2.31, S 2.33", "S 2.29, S 2.42, Hf 2.58", "S 2.34, S 2.34", "S 2.32, S 2.42, Hf 2.63"], "heights_over_the_clean_slab's_highest_atom_but_H_ang": [1.08, 0.15, 0.23, 0.15, 0.28], "slab_bonds_parted": {"Hf–S": 7}, "largest_move_of_a_slab_atom_but_H_ang": 2.01, "bader_charge_e": 0.8, "atoms'_Hirshfeld_moments_muB": [0.5, 0.0, -0.1, 0.1, 0.3], "moment_of_the_cell_muB": 1.0, "highest_filled_and_lowest_empty_level_on_the_mesh_from_the_vacuum_eV": [-5.11, -4.77], "distance_to_its_periodic_image_ang": 9.2, "atoms_from_its_middle_ang": ["Re -0.11 0.90 0.70", "Re 1.44 -1.31 -0.23", "Re 2.66 0.83 -0.15", "Re -1.35 -1.28 -0.23", "Re -2.64 0.86 -0.10"], "nearest_slab_atoms_ang": ["S 1.67 2.54 1.01", "S 0.07 -1.27 1.63", "S -1.71 2.62 1.08", "S 3.69 -1.26 -0.81", "S -3.62 -1.24 -0.81", "Hf 3.56 0.86 -2.57", "Hf -3.52 0.85 -2.57", "S 5.15 1.69 -0.53", "S -5.13 1.71 -0.54", "Hf 0.06 0.34 -1.92", "S 1.78 -3.97 -0.62", "S -1.73 -3.96 -0.62", "Hf 1.90 -2.42 -2.70", "Hf -1.87 -2.40 -2.69", "Hf -1.80 3.71 -1.24", "Hf 1.81 3.72 -1.26"]}}, "lone_adatom": {"binding_against_the_free_atom_eV": {"r²SCAN+rVV10": 3.85, "PBEsol": 5.17, "rev-vdW-DF2": 4.28}, "in_r²SCAN+rVV10": {"each_atom's_nearest_in_the_slab_ang": ["S 2.28, S 2.29, S 2.29"], "heights_over_the_clean_slab's_highest_atom_but_H_ang": [0.59], "largest_move_of_a_slab_atom_but_H_ang": 0.22, "bader_charge_e": 0.37, "atoms'_Hirshfeld_moments_muB": [0.8], "moment_of_the_cell_muB": 1.0, "highest_filled_and_lowest_empty_level_on_the_mesh_from_the_vacuum_eV": [-5.4, -5.22]}}, "free_atom's_unpaired_electrons": {"r²SCAN+rVV10": 5.0, "PBEsol": 5.0, "rev-vdW-DF2": 5.0, "HSE06+D3(BJ)": 5.0}, "bulk_metal_cohesive_energy_eV": {"r²SCAN+rVV10": 7.96, "PBEsol": 8.79, "rev-vdW-DF2": 8.08}, "clean_slab_in_r²SCAN+rVV10": {"band_edges_from_the_vacuum_on_a_3x3_mesh_through_Gamma_eV": [-6.71, -5.08]}, "other_runs": "Those of the lone adatom, the clean slab and the other references are in this pair's record of two atoms, and each smaller cluster's in its own.", "notes_on_the_results": {"doubts": ["With 3 Re, a heaped structure that was about 1.0 eV lower on the rough settings didn't keep that form as it was relaxed further. So the heaped one that is left lies high, and the energies that would rest on it are left out.", "With 5 Re, a flat structure that was about 0.7 eV lower on the rough settings didn't keep that form as it was relaxed further. So the flat one that is left lies high, and the energies that would rest on it are left out.", "With 5 Re a learned potential gave a lower structure that came too near its periodic image, such as an endless chain, so a larger cell may hold a lower and longer shape.", "With 2, 3, 4 and 5 Re a reacted structure lies lower in r²SCAN+rVV10, so the intact ones that the energies use are only metastable."]}, "run_times": ["relaxations with a learned potential, and not DFT, 5 runs (53 atoms): 1 to 23 s each on one shared H100.", "search for a cluster's structures on the learned potential PET-MAD-S v1.6.0 (53 atoms): 261 s on 8 vCPUs (Intel Xeon).", "search for a cluster's structures on the learned potential PET-OMat-S v1.0.0 (53 atoms): 333 s on 8 vCPUs (AMD EPYC).", "r²SCAN+rVV10 points of a first look at a cluster, in the DFT code, 12 runs (53 atoms): 16 to 21 s each on one H100.", "r²SCAN+rVV10 points of a first look at a cluster (first steps chosen on PET-MAD-S v1.6.0, corrected to them), in the DFT code, 8 runs (53 atoms): 24 to 40 s each on one H100.", "r²SCAN+rVV10 points of a first look at a cluster (first steps chosen on PET-OMat-S v1.0.0, corrected to them), in the DFT code, 5 runs (53 atoms): 23 to 31 s each on one H100.", "r²SCAN+rVV10 points that relax a cluster, in the DFT code, 5 runs (53 atoms): 12 to 30 s each on one H100.", "r²SCAN+rVV10 points that relax a cluster (first steps chosen on PET-OMat-S v1.0.0, corrected to them), in the DFT code, 2 runs (53 atoms): 17 to 44 s each on one H100.", "r²SCAN+rVV10 points that relax a cluster (first steps chosen on PET-MAD-S v1.6.0, corrected to them), in the DFT code, 2 runs (53 atoms): 22 to 31 s each on one H100.", "r²SCAN+rVV10 points that relax a cluster, with the search for lower states (first steps chosen on PET-OMat-S v1.0.0, corrected to them), in the DFT code (53 atoms): 98 s on one H100.", "r²SCAN+rVV10 points that relax a cluster, with the search for lower states, in the DFT code, 3 runs (53 atoms): 33 to 37 s each on one H100.", "PBEsol points that relax a cluster, with the search for lower states, in the DFT code (53 atoms): 27 s on one H100.", "rev-vdW-DF2 points that relax a cluster, with the search for lower states, in the DFT code (53 atoms): 35 s on one H100.", "r²SCAN+rVV10 single points of a cluster lifted off its slab, with the search for lower states, in the DFT code, 2 runs (5 atoms): 23 to 33 s each on one H100.", "PBEsol points that relax a cluster, with the search for lower states (first steps chosen on PET-OMat-S v1.0.0, corrected to them), in the DFT code (53 atoms): 32 s on one H100.", "rev-vdW-DF2 points that relax a cluster, with the search for lower states (first steps chosen on PET-OMat-S v1.0.0, corrected to them), in the DFT code (53 atoms): 34 s on one H100."]}